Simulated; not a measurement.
{"formula": "Ni6AgAl", "space_group": "P4/mmm", "property": "magnetocrystalline anisotropy and orbital moments", "method": {"name": "r²SCAN with spin–orbit coupling, in the projected form, by second variation, summed by tetrahedra, without the spins' canting", "program": "dft", "known_error": "On 20 ferromagnetic metals in our tests, given their measured structures and orders, it had the measured easy direction for 16 and the anisotropy constant within a factor of two for 10, but another order can reverse its sign. r²SCAN has no unique form for spins that can tilt. On 60 random magnets with small cells, in the DFT code but with smearing, older PAW data and coarser k-meshes, the spin–orbit part in its multicollinear form, which we trust less, differed from the projected form's by a median of 21%, and had the other sign for 6."}, "notes": ["The anisotropy field is 2K/M, the magnetic hardness is √(K/μ₀M²), and the bound on the energy product is for a coercivity as large as that field.", "The anisotropy is for 0 K, and includes the dipolar energy. We haven't tested the orbital moments against measurements.", "An element's sites are numbered as they come in the structure.", "The remaining notes are on the crystal's structure and ground state.", "r²SCAN can give a metal moments that are too large, or that the real one lacks, and can choose the wrong order."], "structure": {"cell": {"a": 3.591, "c": 7.177}, "sites": [["Ni", "1a", 0, 0, 0], ["Ni", "1b", 0, 0, 0.5], ["Ni", "4i", 0, 0.5, 0.2612], ["Ag", "1c", 0.5, 0.5, 0], ["Al", "1d", 0.5, 0.5, 0.5]], "relaxed_in": "r²SCAN", "starting_structure": "a guess, made by putting other elements into a known structure and scaling its cell"}, "values": {"anisotropy_constant_MJ_per_m3": 0.49, "anisotropy_energy_meV_per_magnetic_atom": 0.047, "easy_axis": "c", "direction_is_clear_of_the_k_point_error": true, "anisotropy_field_T": 3.4, "magnetic_hardness_parameter": 2.17, "bound_on_the_energy_product_kJ_per_m3": 26, "spin_magnetisation_T": 0.36, "orbital_moments_μB": {"spins along c": {"Ni1": 0.055, "Ni2": 0.028, "Ni3": 0.034, "Ag": 0.006}, "spins along a": {"Ni1": 0.045, "Ni2": 0.028, "Ni3": 0.035, "Ag": 0.003}}}, "ground_state": {"method": "r²SCAN", "program": "dft", "energy_above_hull_meV_per_atom": 151, "magnetic_order": "ferromagnetic"}, "notes_on_the_results": {"notes": ["Spin–orbit coupling is added to the collinear state by second variation. In r²SCAN the spin moments within atomic spheres are Ni1 0.60, Ni2 0.51, Ni3 0.52, Al −0.03 μB.", "The easy axis is c. Spins at right angles to it, along a, cost 0.047 meV per magnetic atom more, so K = 0.49 MJ/m³, to within about 0.05 from the k-points and how they are summed.", "In meV per magnetic atom, the energy along a less that along c is made of +0.0371 from spin–orbit coupling in second variation with smearing, +0.0097 from removing the smearing and +0.0001 from the dipolar fields between the atoms (without a sample's shape). Half the change in each element's spin–orbit energy is Ni +0.0247, Ag +0.0118, Al +0.0000. That splits what two elements cause together equally between them, and would add up to the first part if second order were exact.", "Orbital moments are means over a site's atoms, projected on orthogonalised (Löwdin) atomic orbitals, in second variation, and positive where parallel to the atom's spin.", "The dipolar part is summed over the spin density of the run without spin–orbit coupling. It leaves out each atom's field on itself, taking an atom to be all the points that lie nearest to it.", "In its projected form, r²SCAN sees the spin density only along the direction that is being tested, so a tilt of the spins away from that direction has no exchange field. Symmetry lets the spins cant when they lie along some of these directions. The projected form leaves out the energy of that canting, which can exceed the whole anisotropy, and reverse its sign.", "The finest k-mesh has 3,456 points. The directions' energies are summed on it by tetrahedra, which have no smearing but converge more slowly with the k-mesh. The density, the spin and orbital moments and the elements' shares have a Gaussian smearing of 0.1 eV. The PAW data and the cutoff, of 528 eV, are the defaults of the DFT code."]}, "run_times": {"this_property": ["r²SCAN single point (8 atoms, 432 k-points, spin-polarised): 41 s on 4 vCPUs (Intel Xeon).", "NumPy and SciPy, dipolar sum over the spin density: 68 s on 4 vCPUs (Intel Xeon).", "r²SCAN single point with force-theorem magnetic anisotropy, continued from the converged state (8 atoms, 432 k-points, 3,456-point k-mesh for the non-self-consistent bands, spin-polarised): 3.1 min on 4 vCPUs (Intel Xeon).", "Together these used 20 vCPU-minutes."]}}